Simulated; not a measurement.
{"material": "P-42₁m BaTe₃(001) on I-42d CdSnP₂(100)", "family": "junctions of semiconductors and insulators", "design": {"substrate": "CdSnP2", "film": "BaTe3", "fit": 1}, "method": "One abrupt interface between two stoichiometric slabs in vacuum, at 0 K, with the film strained to the substrate. Indices are on the axes of each space group's standard setting. Each crystal was relaxed beforehand in r²SCAN+rVV10 in VASP. The learned potential PET-MAD ranked its faces and endings, and with D3 chose the arrangement, and but for magnetic metals and some other magnets set the film's thinning and inner displacements and each slab's far face, which DFT holds as they are. r²SCAN+rVV10 in our DFT code (PAW, 480 eV, dipole correction) relaxed up to 6 Å on each side of the interface, and the same atoms of each slab alone, for up to three pairs of endings. The values are those of the pair with the highest work of separation less the cost of its two cuts, which is the potential's less what the bare slabs gain in DFT. Band edges are those of the unstrained bulk crystals in HSE06, plus any spin–orbit shift from r²SCAN in VASP, lined up by the atoms' potentials in each slab's middle, and followed to the interface along any field there.", "check_against_measurements": {"summary": "The valence offsets were compared with published measurements on 103 pairs, whatever face was measured, and the conduction offsets on 40, many of them derived from measured gaps. They were 0.91 and 0.93 eV off (root mean square). Half of the valence offsets were within 0.38 eV, but 19 missed by over 1 eV, and the worst by 3.9 eV. Sorted afterwards, those with a face that is said to be made neutral by a partly filled plane, or with a warning of a field, did no better than predicting no change, and those with a gap of over 6 eV were about 1.2 eV off. The work and the dipole are unchecked. About a fifth of the library was added after this comparison: most of its magnets, ordered alloys and semimetals, every crystal of over 24 atoms, and those with Pr, Nd or a noble gas.", "properties": {"valence offset": {"bar": "missed, with a mean error in a change of 0.92 eV, against a bar of 0.35 and 1.76 for predicting no change", "least_change_taken_as_resolved": "0.95 eV"}, "conduction offset": {"bar": "missed, with a mean error in a change of 0.70 eV, against a bar of 0.35 and 1.42 for predicting no change", "least_change_taken_as_resolved": "0.95 eV"}}}, "warnings": ["Nothing tests how far the two crystals would react in time, or whether this interface could be grown. Other faces, endings or oxygen contents can give very different values."], "caution": "Some of these results are doubtful; see the notes after them.", "substrate": {"formula": "CdSnP2", "space_group": "I-42d", "lattice_lengths_A": [5.911, 5.911, 11.564], "face": "(100)", "cells_in_the_ending": 1, "outer_planes_before_relaxing": "P₂, Cd₂Sn₂ at 1.5 Å, P₄ at 3.0 Å (the cut goes through a plane of P₄, and leaves it partly filled, with P₂)", "on_the_relaxed_bare_face": "each element's outermost atom lies at a depth of 0.0 Å for P, 1.5 Å for Sn and 1.7 Å for Cd", "hse06_gap_eV": 1.2, "r2scan_rvv10_gap_without_spin_orbit_coupling_eV": 0.82, "spin_orbit_coupling_included": true, "bare_ionisation_energy_eV": 5.47, "bare_electron_affinity_eV": 4.27}, "film": {"formula": "BaTe3", "space_group": "P-42_1m", "lattice_lengths_A": [7.971, 7.971, 4.426], "face": "(001)", "cells_in_the_ending": 1, "outer_planes_before_relaxing": "Te₂, Te at 1.7 Å, Ba₂ at 2.2 Å, Te at 2.7 Å (the cut goes through a plane of Te₄, and leaves it partly filled, with Te₂)", "on_the_relaxed_bare_face": "each element's outermost atom lies at a depth of 0.0 Å for Te and 1.8 Å for Ba", "note": "The lattice lengths are the unstrained crystal's, and the bare levels the strained film's.", "hse06_gap_eV": 1.38, "r2scan_rvv10_gap_without_spin_orbit_coupling_eV": 1.07, "spin_orbit_coupling_included": true, "bare_ionisation_energy_eV": 5.95, "bare_electron_affinity_eV": 4.57}, "fit": "2 cells of BaTe₃(001) on 2 of CdSnP₂(100), with [110] along [001], in 136.7 Å² and 208 atoms; the film is strained by +4.9% and +2.6% in the plane and −2.0% along its normal", "values": {"valence_offset_eV": -0.23, "conduction_offset_eV": -0.05, "work_of_separation_J_per_m2": 0.75, "shortest_distance_across_A": 2.5, "interface_dipole_eV": 0.25, "alignment": "between types I and II, as the two conduction edges are nearly level"}, "standard_errors": {}, "definitions": {"valence_offset_eV": "The film's valence edge less the substrate's.", "conduction_offset_eV": "The film's conduction edge less the substrate's.", "work_of_separation_J_per_m2": "The energy to part the interface into two relaxed slabs, with the film still strained.", "shortest_distance_across_A": "The shortest distance between an atom of the substrate and one of the film.", "interface_dipole_eV": "How far joining raises the film's levels against the substrate's, from where a common vacuum level puts them."}, "search": ["the learned potential PET-MAD, with D3's dispersion, relaxed 32 placings, and has a work of separation of 0.68 J/m² for this one", "CdSnP₂ ends, before relaxing and in one cell of its face, in P₂, Cd₂Sn₂ at 1.5 Å, P₄ at 3.0 Å (the cut goes through a plane of P₄, and leaves it partly filled, with P₂)", "BaTe₃ ends, before relaxing and in one cell of its face, in Te₂, Te at 1.7 Å, Ba₂ at 2.2 Å, Te at 2.7 Å (the cut goes through a plane of Te₄, and leaves it partly filled, with Te₂)"], "other_endings": [], "bonding": "shortest distance across 2.50 Å (Te–P, the film's atom first); contacts within 1.17 times their covalent radii and 0.7 Å of both atoms' shortest: Te–P 2.2 per nm² at 2.50–2.59 Å, Te–Cd 3.7 per nm² at 2.83–3.25 Å, Ba–P 0.7 per nm² at 3.32 Å", "structure": {"cell_A": [[0.0, 11.564, 0.0], [-11.823, 0.0, 0.0], [0.0, 0.0, 60.48]], "symbols": "P P Cd Cd Sn Sn P P P P Cd Cd Sn Sn P P P P Cd Cd Sn Sn P P P P Cd Cd Sn Sn P P P P Cd Cd Sn Sn P P P P Cd Cd Sn Sn P P P P Cd Cd Sn Sn P P P P Cd Cd Sn Sn P P P P Cd Cd Sn Sn P P P P Cd Cd Sn Sn P P P P Cd Cd Sn Sn P P P P Cd Cd Sn Sn P P P P Cd Cd Sn Sn P P P P Cd Cd Sn Sn P P P P Cd Cd Sn Sn P P P P Cd Cd Sn Sn P P Te Te Te Ba Ba Te Te Te Te Te Te Ba Ba Te Te Te Te Te Te Ba Ba Te Te Te Te Te Te Ba Ba Te Te Te Te Te Te Ba Ba Te Te Te Te Te Te Ba Ba Te Te Te Te Te Te Ba Ba Te Te Te Te Te Te Ba Ba Te Te Te Te Te Te Ba Ba Te Te Te Te Te Te Ba Ba Te Te Te", "substrate_atoms": 128, "positions_from_the_learned_potential_A": [[-2.03, 8.16, 7.34], [-3.59, 9.69, 7.41], [-6.42, 2.18, 9.21], [-2.6, 6.33, 9.01], [-5.85, 8.89, 8.8], [-2.47, 0.09, 8.8], [-1.36, 10.14, 10.47], [-4.27, 1.32, 10.2], [-4.6, 7.21, 10.26], [-1.51, 4.33, 10.23], [-3.0, 8.65, 11.74], [-5.81, 0.06, 11.84], [-3.01, 2.88, 11.73], [-5.93, 5.75, 11.77], [-4.43, 4.34, 13.2], [-1.43, 7.23, 13.24], [-1.52, 1.45, 13.24], [-4.43, 10.12, 13.29], [-5.91, 2.89, 14.72], [-2.96, 5.78, 14.72], [-5.91, 8.67, 14.72], [-2.96, 0.0, 14.72], [-1.48, 10.12, 16.15], [-4.39, 1.45, 16.2], [-4.48, 7.23, 16.2], [-1.48, 4.34, 16.24], [-2.96, 8.67, 17.68], [-5.91, 0.0, 17.68], [-2.96, 2.89, 17.68], [-5.91, 5.78, 17.68], [-4.43, 4.34, 19.11], [-1.43, 7.23, 19.15], [-1.52, 1.45, 19.15], [-4.43, 10.12, 19.2], [-5.91, 2.89, 20.63], [-2.96, 5.78, 20.63], [-5.91, 8.67, 20.63], [-2.96, 0.0, 20.63], [-1.48, 10.12, 22.06], [-4.39, 1.45, 22.11], [-4.48, 7.23, 22.11], [-1.48, 4.34, 22.16], [-2.96, 8.67, 23.59], [-5.91, 0.0, 23.59], [-2.96, 2.89, 23.59], [-5.91, 5.78, 23.59], [-4.43, 4.34, 25.02], [-1.43, 7.23, 25.06], [-1.52, 1.45, 25.06], [-4.43, 10.12, 25.11], [-5.9, 2.88, 26.62], [-3.09, 5.88, 26.46], [-5.89, 8.64, 26.56], [-2.96, 0.0, 26.58], [-1.41, 10.14, 28.07], [-4.32, 1.43, 28.16], [-4.63, 7.08, 28.1], [-1.45, 4.48, 27.7], [-2.95, 8.53, 29.29], [-5.91, 0.02, 29.65], [-2.74, 3.09, 29.26], [-6.15, 5.98, 29.94], [-3.98, 4.63, 30.88], [-0.85, 2.3, 30.85], [-7.94, 8.16, 7.34], [-9.5, 9.69, 7.41], [-0.51, 2.18, 9.21], [-8.51, 6.33, 9.01], [-11.76, 8.89, 8.8], [-8.38, 0.09, 8.8], [-7.27, 10.14, 10.47], [-10.18, 1.32, 10.2], [-10.51, 7.21, 10.26], [-7.42, 4.33, 10.23], [-8.91, 8.65, 11.74], [-11.72, 0.06, 11.84], [-8.92, 2.88, 11.73], [-0.02, 5.75, 11.77], [-10.35, 4.34, 13.2], [-7.34, 7.23, 13.24], [-7.44, 1.45, 13.24], [-10.35, 10.12, 13.29], [0.0, 2.89, 14.72], [-8.87, 5.78, 14.72], [0.0, 8.67, 14.72], [-8.87, 0.0, 14.72], [-7.39, 10.12, 16.15], [-10.3, 1.45, 16.2], [-10.39, 7.23, 16.2], [-7.39, 4.34, 16.24], [-8.87, 8.67, 17.68], [0.0, 0.0, 17.68], [-8.87, 2.89, 17.68], [0.0, 5.78, 17.68], [-10.35, 4.34, 19.11], [-7.34, 7.23, 19.15], [-7.44, 1.45, 19.15], [-10.35, 10.12, 19.2], [0.0, 2.89, 20.63], [-8.87, 5.78, 20.63], [0.0, 8.67, 20.63], [-8.87, 0.0, 20.63], [-7.39, 10.12, 22.06], [-10.3, 1.45, 22.11], [-10.39, 7.23, 22.11], [-7.39, 4.34, 22.16], [-8.87, 8.67, 23.59], [0.0, 0.0, 23.59], [-8.87, 2.89, 23.59], [0.0, 5.78, 23.59], [-10.35, 4.34, 25.02], [-7.34, 7.23, 25.06], [-7.44, 1.45, 25.06], [-10.35, 10.12, 25.11], [-11.81, 2.89, 26.45], [-8.78, 5.69, 26.59], [-11.79, 8.65, 26.53], [-8.8, 11.49, 26.51], [-7.34, 10.08, 28.04], [-10.28, 1.43, 27.83], [-10.49, 7.09, 27.97], [-7.33, 4.33, 28.26], [-9.17, 8.76, 29.28], [-0.03, 0.27, 29.44], [-8.94, 2.78, 29.41], [-0.6, 6.15, 29.42], [-11.21, 3.94, 30.43], [-7.94, 1.07, 31.05], [-2.68, 6.01, 53.14], [-1.29, 0.24, 53.14], [-4.94, 6.01, 51.51], [-7.9, 3.12, 51.13], [-1.99, 3.12, 51.13], [-4.91, 0.22, 50.4], [-4.94, 2.6, 48.92], [-10.85, 3.61, 48.93], [-2.55, 6.0, 48.84], [-1.43, 0.22, 48.85], [-4.95, 5.99, 47.29], [-7.9, 3.1, 46.74], [-1.98, 3.1, 46.73], [-4.93, 0.21, 46.22], [-4.92, 2.51, 44.58], [-10.87, 3.69, 44.58], [-2.61, 5.98, 44.55], [-1.36, 0.23, 44.57], [-4.95, 5.99, 42.95], [-7.9, 3.1, 42.4], [-1.98, 3.1, 42.4], [-4.93, 0.21, 41.89], [-4.92, 2.51, 40.24], [-10.87, 3.69, 40.25], [-2.61, 5.98, 40.22], [-1.36, 0.23, 40.23], [-4.95, 5.99, 38.62], [-7.9, 3.1, 38.06], [-1.98, 3.1, 38.06], [-4.93, 0.21, 37.55], [-4.99, 2.56, 35.87], [-10.89, 3.58, 36.07], [-2.47, 6.17, 35.7], [-1.4, 0.31, 35.9], [-4.91, 6.03, 34.27], [-8.11, 2.87, 33.88], [-2.22, 3.27, 33.67], [-4.67, 0.5, 33.5], [-5.44, 2.74, 31.69], [-10.8, 4.84, 32.76], [-8.59, 0.23, 53.14], [-7.2, 6.02, 53.14], [-10.86, 0.23, 51.51], [-1.99, 8.91, 51.13], [-7.9, 8.9, 51.13], [-10.82, 6.0, 50.4], [-10.85, 8.38, 48.92], [-4.94, 9.39, 48.93], [-8.46, 0.22, 48.84], [-7.34, 6.0, 48.85], [-10.86, 0.21, 47.29], [-1.98, 8.88, 46.74], [-7.89, 8.88, 46.73], [-10.84, 5.99, 46.22], [-10.83, 8.29, 44.58], [-4.96, 9.47, 44.58], [-8.53, 0.2, 44.55], [-7.27, 6.01, 44.57], [-10.86, 0.21, 42.95], [-1.98, 8.88, 42.4], [-7.89, 8.88, 42.4], [-10.84, 5.99, 41.89], [-10.83, 8.29, 40.24], [-4.96, 9.47, 40.25], [-8.53, 0.2, 40.22], [-7.27, 6.01, 40.23], [-10.86, 0.21, 38.62], [-1.98, 8.88, 38.06], [-7.89, 8.88, 38.06], [-10.84, 5.99, 37.55], [-10.77, 8.31, 35.98], [-4.69, 9.61, 35.69], [-8.38, 0.04, 35.83], [-7.34, 6.01, 35.7], [-10.85, 0.16, 34.42], [-1.43, 9.03, 33.68], [-7.37, 8.89, 33.48], [-10.24, 7.55, 31.95], [-9.74, 10.8, 31.22], [-4.45, 9.76, 31.47]], "relaxed_positions_A": [[-2.03, 8.16, 7.34], [-3.59, 9.69, 7.41], [-6.42, 2.18, 9.21], [-2.6, 6.33, 9.01], [-5.85, 8.89, 8.8], [-2.47, 0.09, 8.8], [-1.36, 10.14, 10.47], [-4.27, 1.32, 10.2], [-4.6, 7.21, 10.26], [-1.51, 4.33, 10.23], [-3.0, 8.65, 11.74], [-5.81, 0.06, 11.84], [-3.01, 2.88, 11.73], [-5.93, 5.75, 11.77], [-4.43, 4.34, 13.2], [-1.43, 7.23, 13.24], [-1.52, 1.45, 13.24], [-4.43, 10.12, 13.29], [-5.91, 2.89, 14.72], [-2.96, 5.78, 14.72], [-5.91, 8.67, 14.72], [-2.96, 0.0, 14.72], [-1.48, 10.12, 16.15], [-4.39, 1.45, 16.2], [-4.48, 7.23, 16.2], [-1.48, 4.34, 16.24], [-2.96, 8.67, 17.68], [-5.91, 0.0, 17.68], [-2.96, 2.89, 17.68], [-5.91, 5.78, 17.68], [-4.43, 4.34, 19.11], [-1.43, 7.23, 19.15], [-1.52, 1.45, 19.15], [-4.43, 10.12, 19.2], [-5.91, 2.89, 20.63], [-2.96, 5.78, 20.63], [-5.91, 8.67, 20.63], [-2.96, 0.0, 20.63], [-1.48, 10.12, 22.06], [-4.39, 1.45, 22.11], [-4.48, 7.23, 22.11], [-1.48, 4.34, 22.16], [-2.96, 8.67, 23.59], [-5.91, 0.0, 23.59], [-2.96, 2.89, 23.59], [-5.91, 5.78, 23.59], [-4.43, 4.34, 25.02], [-1.43, 7.23, 25.06], [-1.52, 1.45, 25.06], [-4.43, 10.12, 25.11], [-5.93, 2.92, 26.63], [-3.09, 5.88, 26.46], [-5.9, 8.66, 26.55], [-2.97, 0.02, 26.58], [-1.43, 10.15, 28.07], [-4.31, 1.5, 28.13], [-4.67, 7.08, 28.04], [-1.44, 4.54, 27.78], [-3.12, 8.66, 29.19], [-5.89, 0.19, 29.69], [-2.76, 3.16, 29.33], [-6.16, 6.03, 29.95], [-4.07, 4.66, 30.92], [-0.85, 2.29, 30.88], [-7.94, 8.16, 7.34], [-9.5, 9.69, 7.41], [-0.51, 2.18, 9.21], [-8.51, 6.33, 9.01], [-11.76, 8.89, 8.8], [-8.38, 0.09, 8.8], [-7.27, 10.14, 10.47], [-10.18, 1.32, 10.2], [-10.51, 7.21, 10.26], [-7.42, 4.33, 10.23], [-8.91, 8.65, 11.74], [-11.72, 0.06, 11.84], [-8.92, 2.88, 11.73], [-0.02, 5.75, 11.77], [-10.35, 4.34, 13.2], [-7.34, 7.23, 13.24], [-7.44, 1.45, 13.24], [-10.35, 10.12, 13.29], [0.0, 2.89, 14.72], [-8.87, 5.78, 14.72], [0.0, 8.67, 14.72], [-8.87, 0.0, 14.72], [-7.39, 10.12, 16.15], [-10.3, 1.45, 16.2], [-10.39, 7.23, 16.2], [-7.39, 4.34, 16.24], [-8.87, 8.67, 17.68], [0.0, 0.0, 17.68], [-8.87, 2.89, 17.68], [0.0, 5.78, 17.68], [-10.35, 4.34, 19.11], [-7.34, 7.23, 19.15], [-7.44, 1.45, 19.15], [-10.35, 10.12, 19.2], [0.0, 2.89, 20.63], [-8.87, 5.78, 20.63], [0.0, 8.67, 20.63], [-8.87, 0.0, 20.63], [-7.39, 10.12, 22.06], [-10.3, 1.45, 22.11], [-10.39, 7.23, 22.11], [-7.39, 4.34, 22.16], [-8.87, 8.67, 23.59], [0.0, 0.0, 23.59], [-8.87, 2.89, 23.59], [0.0, 5.78, 23.59], [-10.35, 4.34, 25.02], [-7.34, 7.23, 25.06], [-7.44, 1.45, 25.06], [-10.35, 10.12, 25.11], [-11.84, 2.92, 26.48], [-8.81, 5.71, 26.61], [-11.8, 8.66, 26.54], [-8.82, 11.52, 26.52], [-7.28, 10.18, 28.02], [-10.31, 1.43, 27.86], [-10.48, 7.15, 28.03], [-7.36, 4.36, 28.28], [-9.08, 8.85, 29.21], [-0.05, 0.25, 29.5], [-8.94, 2.79, 29.44], [-0.56, 6.19, 29.52], [-11.21, 3.91, 30.46], [-7.95, 1.09, 31.09], [-2.85, 5.83, 53.22], [-1.46, 0.05, 53.23], [-5.12, 5.83, 51.59], [-8.07, 2.94, 51.21], [-2.16, 2.94, 51.21], [-5.08, 0.04, 50.48], [-5.11, 2.42, 49.0], [-11.02, 3.43, 49.02], [-2.72, 5.82, 48.92], [-1.6, 0.04, 48.93], [-5.12, 5.81, 47.37], [-8.07, 2.92, 46.82], [-2.15, 2.92, 46.82], [-5.1, 0.03, 46.31], [-5.09, 2.32, 44.66], [-11.04, 3.51, 44.67], [-2.79, 5.8, 44.64], [-1.53, 0.04, 44.65], [-5.12, 5.81, 43.04], [-8.07, 2.92, 42.48], [-2.15, 2.92, 42.48], [-5.1, 0.03, 41.97], [-5.09, 2.32, 40.32], [-11.04, 3.51, 40.33], [-2.79, 5.8, 40.3], [-1.53, 0.04, 40.31], [-5.12, 5.81, 38.7], [-8.07, 2.92, 38.15], [-2.15, 2.92, 38.15], [-5.1, 0.03, 37.63], [-5.17, 2.32, 36.04], [-11.03, 3.43, 36.12], [-2.71, 5.87, 35.79], [-1.51, 0.11, 36.08], [-5.08, 5.83, 34.3], [-8.05, 2.78, 33.93], [-2.55, 2.91, 33.67], [-2.87, -0.55, 33.3], [-5.43, 2.73, 31.73], [-10.79, 4.77, 32.81], [-8.76, 0.05, 53.22], [-7.37, 5.83, 53.23], [-11.03, 0.04, 51.59], [-2.16, 8.72, 51.21], [-8.07, 8.72, 51.21], [-11.0, 5.82, 50.48], [-11.02, 8.2, 49.0], [-5.11, 9.21, 49.02], [-8.63, 0.04, 48.92], [-7.51, 5.82, 48.93], [-11.03, 0.02, 47.37], [-2.16, 8.7, 46.82], [-8.07, 8.7, 46.82], [-11.01, 5.81, 46.31], [-11.0, 8.11, 44.66], [-5.13, 9.29, 44.67], [-8.7, 0.02, 44.64], [-7.44, 5.82, 44.65], [-11.03, 0.02, 43.04], [-2.16, 8.7, 42.48], [-8.07, 8.7, 42.48], [-11.01, 5.81, 41.97], [-11.0, 8.11, 40.32], [-5.13, 9.29, 40.33], [-8.7, 0.02, 40.3], [-7.44, 5.82, 40.31], [-11.03, 0.02, 38.7], [-2.16, 8.7, 38.15], [-8.07, 8.7, 38.15], [-11.01, 5.81, 37.63], [-10.94, 8.09, 36.03], [-5.08, 9.23, 36.16], [-8.68, -0.11, 35.75], [-7.44, 5.86, 35.78], [-11.17, -0.12, 34.33], [-1.27, 8.03, 33.33], [-7.35, 8.83, 33.61], [-9.98, 7.3, 31.93], [-9.7, 10.76, 31.28], [-4.59, 9.73, 31.37]], "largest_force_eV_per_A": 0.057}, "notes_on_the_results": {"known_limit": "Our DFT code often warns that a k-mesh, which is shifted off Γ, lacks the crystal's symmetry. For 107 bulk crystals with that warning, the HSE06 gaps were within 0.1 eV of VASP's. Its effect on the slabs is untested. ", "warnings": ["CdSnP₂'s bare levels, and so the dipole, are those of its partly filled plane, and may be far from a real surface's. So may the line-up, where the crystals hardly bond.", "In the slab of BaTe₃, the elements' potentials have shifted from the bulk's by amounts that differ by 0.25 eV, and their mean places its edges.", "BaTe₃'s bare levels, and so the dipole, are those of its partly filled plane, and may be far from a real surface's. So may the line-up, where the crystals hardly bond.", "The joined cell has rearranged, moving an atom of Te in BaTe₃ by 3.0 Å, and another search could end elsewhere.", "The crystals have begun to react or mix, and the values include that. These atoms have lost at least half of their shortest bonds to their own crystal, and are bonded to the other: 1 Te of BaTe₃ (from Te to P)."]}, "run_times": ["structure search with the learned potential PET-MAD and D3 (208 atoms): 523 s on 16 vCPUs (AMD EPYC).", "r²SCAN+rVV10 potentials and edges of a bulk crystal in our DFT code, 2 runs (8 atoms): 6 to 12 s each on 16 vCPUs (AMD EPYC).", "HSE06 band edges of a bulk crystal in our DFT code, 2 runs (8 atoms): 9 to 32 s each on 16 vCPUs (AMD EPYC, Intel Xeon).", "r²SCAN+rVV10 relaxation of a slab in our DFT code, 3 runs (80 to 208 atoms): 115 to 2,098 s each on 16 vCPUs (AMD EPYC, Intel Xeon).", "r²SCAN+rVV10 single point of a slab in our DFT code, 3 runs (80 to 208 atoms): 56 to 337 s each on 16 vCPUs (AMD EPYC, Intel Xeon)."]}